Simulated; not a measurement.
{"formula": "Rb6CaO4", "space_group": "P6_3mc", "property": "orbital make-up of the electronic states", "method": {"name": "r²SCAN, with Löwdin's projections of the states", "program": "our DFT code", "known_error": "In our tests on 61 crystals, our DFT code and VASP agreed within 0.05 eV on a centre and 1 point on a share nine times in ten, but another choice of orbitals often changes a share by 10 to 60% of itself, and typically moves a centre by 0.1 eV, or by 0.3 for an early metal's d and 0.7 for a metal's p."}, "notes": ["Our DFT code projects the states on free atoms' orbitals, made orthogonal by Löwdin's method, and our own script averages over energy, so counts and shares are approximate.", "A shell's centre is the mean energy of the middle 80% of its filled states, over all its element's atoms, and its marks are the means around their 10% and 90% points. Its count includes its share of the bonds, so a formally empty shell has one too.", "What a shell has below the lowest energy that is counted, as in the 2s bands of N, O and F, is left out, so its count can be short.", "Energies are from the valence-band top, and states are counted down to −12 eV, or −17 for Rb 4p. A shell may have gaps between its marks, so its centre is a mean and needn't be a level. Weight in a distant band can pull a mark far out, and the centre too.", "The shares of the highest filled and the lowest empty state are means over any states that are degenerate with them. Those within 0.3 eV can differ, since a flatter band nearby can outweigh that state.", "The empty d shell of Ca is projected on for the shares, and not for the counts.", "The d shell of Ca is wide enough to take in part of the neighbours' states, so its weight in the filled states can be too high.", "These states are calculated without spin–orbit coupling, which would split Rb 4p.", "The remaining notes are on the crystal's structure and ground state.", "The gap in r²SCAN is typically 20 to 30% too narrow, by our tests."], "caution": "Some of these results are doubtful; see the notes after them.", "structure": {"cell": {"a": 9.153, "c": 6.943}, "sites": [["Rb", "6c", 0.1402, 0.8598, 0], ["Rb", "6c", 0.4631, 0.5369, 0.321], ["Ca", "2b", "1/3", "2/3", 0.7217], ["O", "2b", "1/3", "2/3", 0.0431], ["O", "6c", 0.197, 0.803, 0.6154]], "relaxed_in": "r²SCAN", "starting_structure": "a guess, made by putting other elements into another crystal's structure, and relaxing or resizing it with learned potentials"}, "values": {"filled_shells": {"Rb 4p": {"electrons_per_atom": 6.0, "centre_eV": -11.03, "lower_mark_eV": -11.7, "upper_mark_eV": -10.5}, "O 2p": {"electrons_per_atom": 5.4, "centre_eV": -0.52, "lower_mark_eV": -0.9, "upper_mark_eV": -0.2}}, "shares_within_0.3_eV_of_the_valence_band_top_percent": {"O 2p": 93, "Ca 3d": 1, "the rest": 6}, "shares_within_0.3_eV_of_the_conduction_band_bottom_percent": {"O 2p": 7, "the rest": 92}, "shares_of_the_highest_filled_state_percent": {"O 2p": 96, "the rest": 4}, "shares_of_the_lowest_empty_state_percent": {"O 2p": 4, "the rest": 96}}, "ground_state": {"method": "r²SCAN", "program": "our DFT code", "energy_above_hull_meV_per_atom": 0, "magnetic_order": "none"}, "notes_on_the_results": {"notes": ["The highest energy at which Rb 4p holds most of the states is −10.26 eV, and the next band begins 9.15 eV above that.", "The rest of the states lies in shells that aren't named, such as most elements' outer s, or in no orbital, as between the atoms. At the conduction-band bottom it is so large that the named shells are a poor description. Most metals' empty p shells aren't projected on, so their neighbours' counts and shares take in part of that weight."]}, "run_times": {"this_property": ["Our DFT code, r²SCAN single point with density of states, 2 runs (22 atoms, 4×4×4 k-mesh, 392-point k-mesh for the density of states): 47 to 86 s each on 16 vCPUs.", "Of these, the runs added for the analysis of the shells (methods run: r²SCAN) used 23 vCPU-minutes.", "Of these, the runs added for the analysis of the band edges (methods run: r²SCAN) used 13 vCPU-minutes.", "A calculation may also rest on runs that weren't added for it."]}}